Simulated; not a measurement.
{"material": "P2₁/c La₂Si₂O₇(011) on I4₁/a CaZnF₄(001)", "family": "junctions of semiconductors and insulators", "design": {"substrate": "CaZnF4", "film": "La2Si2O7", "fit": 1}, "method": "One abrupt interface between two stoichiometric slabs in vacuum, at 0 K, with the film strained to the substrate. Indices are on the axes of each space group's standard setting. Each crystal was relaxed beforehand in r²SCAN+rVV10 in VASP. The learned potential PET-MAD ranked its faces and endings, and with D3 chose the arrangement, and but for magnetic metals and some other magnets set the film's thinning and inner displacements and each slab's far face, which DFT holds as they are. r²SCAN+rVV10 in our DFT code (PAW, 480 eV, dipole correction) relaxed up to 6 Å on each side of the interface, and the same atoms of each slab alone, for up to three pairs of endings. The values are those of the pair with the highest work of separation less the cost of its two cuts, which is the potential's less what the bare slabs gain in DFT. Band edges are those of the unstrained bulk crystals in HSE06, plus any spin–orbit shift from r²SCAN in VASP, lined up by the atoms' potentials in each slab's middle, and followed to the interface along any field there.", "check_against_measurements": {"summary": "The valence offsets were compared with published measurements on 103 pairs, whatever face was measured, and the conduction offsets on 40, many of them derived from measured gaps. They were 0.91 and 0.93 eV off (root mean square). Half of the valence offsets were within 0.38 eV, but 19 missed by over 1 eV, and the worst by 3.9 eV. Sorted afterwards, those with a face that is said to be made neutral by a partly filled plane, or with a warning of a field, did no better than predicting no change, and those with a gap of over 6 eV were about 1.2 eV off. The work and the dipole are unchecked. About a fifth of the library was added after this comparison: most of its magnets, ordered alloys and semimetals, every crystal of over 24 atoms, and those with Pr, Nd or a noble gas.", "properties": {"valence offset": {"bar": "missed, with a mean error in a change of 0.92 eV, against a bar of 0.35 and 1.76 for predicting no change", "least_change_taken_as_resolved": "0.95 eV"}, "conduction offset": {"bar": "missed, with a mean error in a change of 0.70 eV, against a bar of 0.35 and 1.42 for predicting no change", "least_change_taken_as_resolved": "0.95 eV"}}}, "known_limit": "Our DFT code often warns that a k-mesh, which is shifted off Γ, lacks the crystal's symmetry. For 107 bulk crystals with that warning, the HSE06 gaps were within 0.1 eV of VASP's. Its effect on the slabs is untested.", "warnings": ["Only those faces of La₂Si₂O₇ that have small cells were tried, so it may have one of lower energy.", "Nothing tests how far the two crystals would react in time, or whether this interface could be grown. Other faces, endings or oxygen contents can give very different values."], "caution": "Some of these results are doubtful; see the notes after them.", "substrate": {"formula": "CaZnF4", "space_group": "I4_1/a", "lattice_lengths_A": [5.239, 5.239, 10.921], "face": "(001)", "cells_in_the_ending": 1, "outer_planes_before_relaxing": "F₂, CaZn at 1.0 Å, F₂ at 2.0 Å, F₂ at 2.7 Å", "on_the_relaxed_bare_face": "each element's outermost atom lies at a depth of 0.0 Å for F, 0.8 Å for Zn and 1.0 Å for Ca", "hse06_gap_eV": 7.82, "r2scan_rvv10_gap_without_spin_orbit_coupling_eV": 6.02, "spin_orbit_coupling_included": true, "bare_ionisation_energy_eV": 10.39, "bare_electron_affinity_eV": 2.57}, "film": {"formula": "La2Si2O7", "space_group": "P2_1/c", "lattice_lengths_A": [5.424, 8.746, 14.177], "face": "(011)", "cells_in_the_ending": 1, "outer_planes_before_relaxing": "La, La at 0.4 Å, O₂ at 0.9 Å, O₃ at 1.4 Å (the cut goes through a plane of La₂O, and leaves it partly filled, with La)", "on_the_relaxed_bare_face": "each element's outermost atom lies at a depth of 0.0 Å for La, 0.2 Å for O and 1.3 Å for Si", "note": "The lattice lengths are the unstrained crystal's, and the bare levels the strained film's.", "hse06_gap_eV": 6.95, "r2scan_rvv10_gap_without_spin_orbit_coupling_eV": 5.57, "spin_orbit_coupling_included": true, "bare_ionisation_energy_eV": 5.01, "bare_electron_affinity_eV": -1.93}, "fit": "1 cell of La₂Si₂O₇(011) on 3 of CaZnF₄(001), with [100] along [100], in 82.4 Å² and 258 atoms; the film is strained by −0.4% and −3.4% in the plane and +1.6% along its normal", "values": {"valence_offset_eV": 2.36, "conduction_offset_eV": 1.48, "work_of_separation_J_per_m2": 1.28, "shortest_distance_across_A": 2.26, "interface_dipole_eV": -3.02, "alignment": "staggered (type II), with the lower conduction edge in CaZnF₄ and the higher valence edge in La₂Si₂O₇"}, "standard_errors": {}, "definitions": {"valence_offset_eV": "The film's valence edge less the substrate's.", "conduction_offset_eV": "The film's conduction edge less the substrate's.", "work_of_separation_J_per_m2": "The energy to part the interface into two relaxed slabs, with the film still strained.", "shortest_distance_across_A": "The shortest distance between an atom of the substrate and one of the film.", "interface_dipole_eV": "How far joining raises the film's levels against the substrate's, from where a common vacuum level puts them."}, "search": ["the learned potential PET-MAD, with D3's dispersion, relaxed 32 placings, and has a work of separation of 1.05 J/m² for this one", "CaZnF₄ ends, before relaxing and in one cell of its face, in F₂, CaZn at 1.0 Å, F₂ at 2.0 Å, F₂ at 2.7 Å", "La₂Si₂O₇ ends, before relaxing and in one cell of its face, in La, La at 0.4 Å, O₂ at 0.9 Å, O₃ at 1.4 Å (the cut goes through a plane of La₂O, and leaves it partly filled, with La)"], "other_endings": [], "bonding": "shortest distance across 2.26 Å (O–Ca, the film's atom first); contacts within 1.17 times their covalent radii and 0.7 Å of both atoms' shortest: O–Ca 7.3 per nm² at 2.26–2.54 Å, La–F 8.5 per nm² at 2.34–2.64 Å, La–Zn 1.2 per nm² at 3.07 Å", "structure": {"cell_A": [[5.239, 0.0, 0.0], [0.0, 15.718, 0.0], [0.0, 0.0, 56.0]], "symbols": "F F Ca Zn F F F F Ca Zn F F F F Ca Zn F F F F Ca Zn F F F F Ca Zn F F F F Ca Zn F F F F Ca Zn F F F F Ca Zn F F F F Ca Zn F F F F Ca Zn F F F F Ca Zn F F F F Ca Zn F F F F Ca Zn F F F F Ca Zn F F F F Ca Zn F F F F Ca Zn F F F F Ca Zn F F F F Ca Zn F F F F Ca Zn F F F F Ca Zn F F F F Ca Zn F F La La O O O O O La O Si O O Si O Si Si O O O La O O O O La O O O Si Si O Si O O Si O La O O O O O La La La La O O O O O La O Si O O Si O Si Si O O O La O O O O La O O O Si Si O Si O O Si O La O O O O O La La La La O O O O O La O Si O O Si O Si Si O O O La O O O O La O O O Si Si O Si O O Si O La O O O O O La La", "substrate_atoms": 126, "positions_from_the_learned_potential_A": [[4.13, 3.94, 7.32], [1.11, 1.3, 7.32], [2.62, 2.62, 8.33], [5.24, 0.0, 8.13], [3.88, 0.94, 9.17], [1.35, 4.3, 9.17], [1.39, 1.71, 10.08], [3.85, 3.54, 10.08], [2.62, 0.0, 10.99], [5.24, 2.62, 11.04], [0.95, 4.0, 11.99], [4.29, 1.24, 11.99], [1.66, 1.27, 12.76], [3.57, 3.97, 12.76], [0.0, 0.0, 13.76], [2.62, 2.62, 13.76], [1.27, 3.57, 14.76], [3.97, 1.66, 14.76], [3.97, 4.28, 15.49], [1.27, 0.95, 15.49], [0.0, 2.62, 16.49], [2.62, 0.0, 16.49], [3.57, 1.35, 17.49], [1.66, 3.89, 17.49], [4.28, 3.89, 18.22], [0.95, 1.35, 18.22], [2.62, 2.62, 19.22], [0.0, 0.0, 19.22], [3.89, 0.95, 20.22], [1.35, 4.28, 20.22], [1.34, 1.6, 20.93], [3.87, 3.65, 20.96], [2.63, 15.71, 21.91], [0.04, 2.7, 21.79], [1.35, 3.69, 22.8], [4.07, 1.58, 22.86], [1.52, 1.09, 23.67], [3.89, 4.2, 23.71], [0.05, 0.02, 24.9], [2.69, 2.66, 23.98], [1.61, 3.6, 25.36], [3.79, 1.64, 25.42], [4.13, 9.18, 7.32], [1.11, 6.54, 7.32], [2.62, 7.86, 8.33], [5.24, 5.24, 8.13], [3.88, 6.18, 9.17], [1.35, 9.54, 9.17], [1.39, 6.95, 10.08], [3.85, 8.78, 10.08], [2.62, 5.24, 10.99], [5.24, 7.86, 11.04], [0.95, 9.24, 11.99], [4.29, 6.48, 11.99], [1.66, 6.51, 12.76], [3.57, 9.21, 12.76], [0.0, 5.24, 13.76], [2.62, 7.86, 13.76], [1.27, 8.81, 14.76], [3.97, 6.9, 14.76], [3.97, 9.52, 15.49], [1.27, 6.19, 15.49], [0.0, 7.86, 16.49], [2.62, 5.24, 16.49], [3.57, 6.59, 17.49], [1.66, 9.13, 17.49], [4.28, 9.13, 18.22], [0.95, 6.59, 18.22], [2.62, 7.86, 19.22], [0.0, 5.24, 19.22], [3.89, 6.19, 20.22], [1.35, 9.52, 20.22], [1.36, 6.9, 20.97], [3.92, 8.81, 21.05], [2.68, 5.35, 21.98], [0.06, 7.85, 21.98], [1.15, 9.07, 23.01], [4.13, 6.81, 23.09], [1.54, 6.47, 23.75], [3.52, 9.59, 24.21], [5.06, 5.65, 24.98], [2.27, 8.16, 24.55], [0.77, 8.36, 25.79], [3.41, 7.12, 25.79], [4.13, 14.42, 7.32], [1.11, 11.78, 7.32], [2.62, 13.1, 8.33], [5.24, 10.48, 8.13], [3.88, 11.42, 9.17], [1.35, 14.78, 9.17], [1.39, 12.19, 10.08], [3.85, 14.02, 10.08], [2.62, 10.48, 10.99], [5.24, 13.1, 11.04], [0.95, 14.47, 11.99], [4.29, 11.72, 11.99], [1.66, 11.75, 12.76], [3.57, 14.45, 12.76], [0.0, 10.48, 13.76], [2.62, 13.1, 13.76], [1.27, 14.05, 14.76], [3.97, 12.14, 14.76], [3.97, 14.76, 15.49], [1.27, 11.43, 15.49], [0.0, 13.1, 16.49], [2.62, 10.48, 16.49], [3.57, 11.83, 17.49], [1.66, 14.37, 17.49], [4.28, 14.37, 18.22], [0.95, 11.83, 18.22], [2.62, 13.1, 19.22], [0.0, 10.48, 19.22], [3.89, 11.43, 20.22], [1.35, 14.76, 20.22], [1.32, 12.06, 21.14], [3.91, 14.12, 20.9], [2.66, 10.39, 21.97], [5.14, 13.09, 21.89], [1.19, 14.09, 22.99], [3.73, 12.13, 22.84], [1.37, 11.68, 24.96], [3.8, 14.67, 23.65], [4.84, 10.35, 26.19], [2.56, 13.12, 24.18], [1.74, 14.42, 25.57], [3.93, 12.47, 25.49], [0.21, 10.7, 48.68], [0.27, 0.9, 48.42], [3.94, 9.04, 48.4], [1.33, 8.79, 48.07], [2.66, 1.25, 48.16], [0.03, 2.86, 47.68], [2.03, 11.78, 47.99], [0.03, 6.79, 47.35], [4.19, 15.13, 47.14], [2.76, 8.82, 47.3], [4.47, 11.83, 47.0], [1.47, 15.02, 47.1], [2.8, 0.2, 46.94], [1.36, 4.94, 46.66], [2.9, 11.59, 46.63], [0.14, 3.9, 46.46], [3.05, 7.4, 46.6], [4.11, 4.89, 46.35], [2.73, 10.02, 46.19], [0.19, 13.67, 45.67], [2.78, 0.81, 45.4], [2.46, 12.54, 45.41], [0.47, 7.14, 45.21], [0.27, 3.01, 45.09], [2.71, 5.87, 44.73], [5.24, 9.48, 44.14], [4.05, 14.63, 43.96], [5.1, 12.13, 43.82], [2.83, 15.69, 44.0], [0.17, 7.9, 43.82], [1.49, 14.79, 43.75], [0.18, 3.49, 43.56], [1.39, 4.53, 43.19], [4.09, 7.31, 43.1], [0.02, 10.71, 43.11], [4.06, 4.29, 43.15], [2.74, 12.66, 43.01], [1.41, 7.56, 42.84], [3.09, 0.83, 42.66], [0.4, 2.27, 42.54], [1.37, 10.76, 42.2], [4.06, 10.65, 42.0], [0.1, 15.67, 41.85], [2.7, 2.85, 41.65], [0.11, 5.85, 41.4], [2.72, 8.75, 41.21], [3.99, 13.77, 41.06], [1.44, 13.65, 40.86], [2.41, 6.44, 40.51], [4.97, 7.88, 40.4], [1.4, 1.14, 40.22], [0.07, 11.75, 40.06], [3.99, 4.41, 39.91], [2.79, 13.71, 39.95], [3.97, 1.39, 39.96], [1.42, 4.17, 39.87], [2.63, 5.21, 39.5], [1.35, 9.64, 39.34], [2.64, 0.82, 39.23], [0.02, 8.75, 39.08], [3.03, 12.35, 39.14], [4.01, 9.76, 39.0], [2.79, 14.96, 38.92], [0.09, 2.73, 38.4], [2.61, 5.66, 37.95], [2.33, 1.64, 37.88], [0.46, 11.9, 37.79], [0.17, 7.87, 37.72], [2.7, 10.79, 37.27], [5.23, 14.29, 36.75], [4.02, 3.77, 36.66], [5.0, 1.18, 36.52], [2.77, 4.78, 36.59], [0.15, 12.71, 36.44], [1.44, 3.89, 36.32], [0.15, 8.32, 36.16], [1.36, 9.35, 35.79], [4.06, 12.14, 35.7], [5.24, 15.53, 35.71], [4.03, 9.12, 35.75], [2.71, 1.77, 35.61], [1.39, 12.39, 35.44], [3.06, 5.65, 35.27], [0.38, 7.09, 35.15], [1.35, 15.59, 34.8], [4.03, 15.47, 34.6], [0.07, 4.77, 34.46], [2.67, 7.68, 34.26], [0.08, 10.68, 34.01], [2.69, 13.58, 33.81], [3.96, 2.88, 33.67], [1.41, 2.76, 33.47], [2.38, 11.26, 33.12], [4.94, 12.7, 33.01], [1.37, 5.97, 32.83], [0.04, 0.86, 32.67], [3.96, 9.24, 32.52], [2.76, 2.8, 32.56], [3.94, 6.21, 32.62], [1.41, 9.02, 32.49], [2.62, 10.05, 32.07], [1.31, 14.45, 31.97], [2.62, 5.65, 31.84], [5.22, 13.55, 31.69], [2.96, 1.38, 31.85], [4.01, 14.61, 31.65], [2.77, 4.05, 31.54], [0.11, 7.64, 30.92], [2.6, 10.51, 30.5], [2.33, 6.48, 30.51], [0.48, 1.15, 30.4], [0.12, 12.53, 30.45], [2.5, 15.45, 29.95], [4.82, 3.28, 29.04], [3.99, 8.62, 29.26], [4.86, 5.94, 29.28], [2.72, 9.61, 29.11], [5.23, 1.66, 28.97], [1.46, 8.6, 29.01], [5.09, 13.05, 28.92], [0.97, 14.18, 28.62], [3.83, 1.02, 28.5], [0.06, 4.7, 28.38], [3.61, 13.64, 28.84], [2.83, 6.77, 28.24], [1.11, 1.46, 27.83], [2.9, 10.43, 27.71], [0.11, 11.87, 27.84], [1.63, 4.69, 28.07], [4.41, 4.81, 27.0], [2.29, 12.64, 27.25], [2.85, 2.84, 27.3]], "relaxed_positions_A": [[4.13, 3.94, 7.32], [1.11, 1.3, 7.32], [2.62, 2.62, 8.33], [5.24, 0.0, 8.13], [3.88, 0.94, 9.17], [1.35, 4.3, 9.17], [1.39, 1.71, 10.08], [3.85, 3.54, 10.08], [2.62, 0.0, 10.99], [5.24, 2.62, 11.04], [0.95, 4.0, 11.99], [4.29, 1.24, 11.99], [1.66, 1.27, 12.76], [3.57, 3.97, 12.76], [0.0, 0.0, 13.76], [2.62, 2.62, 13.76], [1.27, 3.57, 14.76], [3.97, 1.66, 14.76], [3.97, 4.28, 15.49], [1.27, 0.95, 15.49], [0.0, 2.62, 16.49], [2.62, 0.0, 16.49], [3.57, 1.35, 17.49], [1.66, 3.89, 17.49], [4.28, 3.89, 18.22], [0.95, 1.35, 18.22], [2.62, 2.62, 19.22], [0.0, 0.0, 19.22], [3.89, 0.95, 20.22], [1.35, 4.28, 20.22], [1.34, 1.62, 20.91], [3.89, 3.68, 20.86], [2.66, 15.71, 21.9], [-0.01, 2.66, 21.77], [1.17, 3.78, 22.8], [3.87, 1.68, 22.69], [1.35, 0.95, 23.65], [3.72, 4.07, 23.69], [0.11, -0.2, 25.37], [2.51, 2.53, 23.88], [1.38, 3.35, 25.27], [3.67, 1.48, 25.28], [4.13, 9.18, 7.32], [1.11, 6.54, 7.32], [2.62, 7.86, 8.33], [5.24, 5.24, 8.13], [3.88, 6.18, 9.17], [1.35, 9.54, 9.17], [1.39, 6.95, 10.08], [3.85, 8.78, 10.08], [2.62, 5.24, 10.99], [5.24, 7.86, 11.04], [0.95, 9.24, 11.99], [4.29, 6.48, 11.99], [1.66, 6.51, 12.76], [3.57, 9.21, 12.76], [0.0, 5.24, 13.76], [2.62, 7.86, 13.76], [1.27, 8.81, 14.76], [3.97, 6.9, 14.76], [3.97, 9.52, 15.49], [1.27, 6.19, 15.49], [0.0, 7.86, 16.49], [2.62, 5.24, 16.49], [3.57, 6.59, 17.49], [1.66, 9.13, 17.49], [4.28, 9.13, 18.22], [0.95, 6.59, 18.22], [2.62, 7.86, 19.22], [0.0, 5.24, 19.22], [3.89, 6.19, 20.22], [1.35, 9.52, 20.22], [1.34, 6.95, 21.08], [3.93, 8.83, 20.99], [2.68, 5.33, 21.96], [0.02, 8.01, 22.12], [1.41, 8.89, 23.14], [4.41, 6.51, 23.04], [1.87, 6.21, 23.94], [3.94, 9.1, 23.65], [5.24, 5.24, 24.82], [2.68, 7.92, 24.49], [1.46, 7.77, 26.05], [4.05, 7.28, 25.9], [4.13, 14.42, 7.32], [1.11, 11.78, 7.32], [2.62, 13.1, 8.33], [5.24, 10.48, 8.13], [3.88, 11.42, 9.17], [1.35, 14.78, 9.17], [1.39, 12.19, 10.08], [3.85, 14.02, 10.08], [2.62, 10.48, 10.99], [5.24, 13.1, 11.04], [0.95, 14.47, 11.99], [4.29, 11.72, 11.99], [1.66, 11.75, 12.76], [3.57, 14.45, 12.76], [0.0, 10.48, 13.76], [2.62, 13.1, 13.76], [1.27, 14.05, 14.76], [3.97, 12.14, 14.76], [3.97, 14.76, 15.49], [1.27, 11.43, 15.49], [0.0, 13.1, 16.49], [2.62, 10.48, 16.49], [3.57, 11.83, 17.49], [1.66, 14.37, 17.49], [4.28, 14.37, 18.22], [0.95, 11.83, 18.22], [2.62, 13.1, 19.22], [0.0, 10.48, 19.22], [3.89, 11.43, 20.22], [1.35, 14.76, 20.22], [1.39, 12.05, 20.97], [3.96, 14.12, 20.81], [2.74, 10.48, 22.09], [5.38, 13.28, 21.79], [1.67, 13.92, 22.79], [4.26, 12.08, 22.81], [2.24, 11.59, 24.37], [4.3, 14.8, 23.32], [5.17, 9.18, 27.19], [3.17, 13.31, 24.01], [1.99, 14.32, 25.37], [4.4, 13.38, 25.59], [0.16, 10.32, 48.42], [0.22, 0.52, 48.15], [3.89, 8.66, 48.13], [1.28, 8.41, 47.81], [2.61, 0.87, 47.9], [-0.02, 2.48, 47.42], [1.98, 11.41, 47.73], [-0.02, 6.41, 47.09], [4.14, 14.76, 46.88], [2.71, 8.44, 47.04], [4.43, 11.45, 46.74], [1.42, 14.64, 46.84], [2.75, -0.18, 46.68], [1.31, 4.56, 46.4], [2.85, 11.21, 46.37], [0.09, 3.52, 46.2], [3.0, 7.03, 46.34], [4.06, 4.51, 46.09], [2.68, 9.64, 45.93], [0.14, 13.29, 45.41], [2.73, 0.43, 45.13], [2.41, 12.16, 45.15], [0.42, 6.77, 44.94], [0.22, 2.63, 44.83], [2.66, 5.49, 44.47], [5.19, 9.1, 43.87], [4.01, 14.25, 43.7], [5.05, 11.75, 43.56], [2.78, 15.31, 43.74], [0.12, 7.52, 43.56], [1.44, 14.41, 43.49], [0.13, 3.11, 43.29], [1.34, 4.15, 42.92], [4.04, 6.93, 42.83], [-0.02, 10.33, 42.85], [4.01, 3.92, 42.89], [2.69, 12.29, 42.74], [1.36, 7.19, 42.58], [3.04, 0.45, 42.4], [0.35, 1.89, 42.28], [1.33, 10.39, 41.94], [4.01, 10.27, 41.73], [0.05, 15.29, 41.59], [2.65, 2.48, 41.39], [0.06, 5.47, 41.14], [2.67, 8.38, 40.95], [3.94, 13.39, 40.8], [1.39, 13.28, 40.6], [2.36, 6.06, 40.25], [4.92, 7.5, 40.14], [1.35, 0.76, 39.96], [0.02, 11.37, 39.8], [3.94, 4.03, 39.65], [2.74, 13.33, 39.69], [3.92, 1.01, 39.7], [1.37, 3.79, 39.61], [2.58, 4.83, 39.24], [1.3, 9.26, 39.08], [2.59, 0.45, 38.97], [-0.03, 8.37, 38.82], [2.98, 11.97, 38.88], [3.96, 9.39, 38.74], [2.75, 14.58, 38.66], [0.04, 2.36, 38.13], [2.56, 5.28, 37.68], [2.28, 1.26, 37.62], [0.41, 11.52, 37.53], [0.12, 7.49, 37.46], [2.65, 10.42, 37.01], [5.18, 13.91, 36.49], [3.97, 3.39, 36.4], [4.95, 0.8, 36.26], [2.72, 4.4, 36.32], [0.1, 12.33, 36.18], [1.39, 3.51, 36.06], [0.1, 7.94, 35.9], [1.31, 8.98, 35.53], [4.01, 11.76, 35.44], [5.19, 15.16, 35.45], [3.99, 8.74, 35.49], [2.66, 1.4, 35.35], [1.34, 12.01, 35.18], [3.01, 5.28, 35.01], [0.33, 6.72, 34.89], [1.3, 15.21, 34.54], [3.98, 15.1, 34.34], [0.02, 4.4, 34.2], [2.62, 7.3, 34.0], [0.04, 10.3, 33.75], [2.64, 13.2, 33.55], [3.91, 2.5, 33.41], [1.36, 2.38, 33.2], [2.33, 10.89, 32.86], [4.89, 12.33, 32.74], [1.32, 5.59, 32.57], [-0.01, 0.48, 32.4], [3.91, 8.86, 32.26], [2.71, 2.42, 32.29], [3.88, 5.83, 32.31], [1.36, 8.64, 32.2], [2.57, 9.67, 31.83], [1.25, 14.11, 31.72], [2.55, 5.27, 31.56], [5.19, 13.17, 31.43], [2.92, 1.0, 31.55], [3.96, 14.21, 31.36], [2.7, 3.67, 31.25], [0.02, 7.21, 30.79], [2.59, 10.19, 30.29], [2.22, 6.12, 30.23], [0.47, 0.72, 30.01], [0.18, 12.23, 30.14], [2.45, 14.95, 29.69], [4.76, 2.9, 28.75], [3.92, 8.3, 28.96], [4.73, 5.59, 29.07], [2.65, 9.32, 28.91], [5.11, 1.26, 28.63], [1.34, 8.35, 28.81], [5.13, 12.64, 28.57], [0.96, 13.78, 28.16], [3.66, 0.66, 28.25], [-0.1, 4.37, 28.13], [3.61, 13.16, 28.49], [2.72, 6.43, 27.94], [0.84, 1.08, 27.34], [2.84, 10.12, 27.53], [0.21, 11.38, 27.6], [1.46, 4.43, 27.75], [4.19, 4.51, 26.8], [2.32, 12.29, 26.78], [2.69, 2.52, 27.13]], "largest_force_eV_per_A": 0.018}, "notes_on_the_results": {"warnings": ["Alone, the slab of La₂Si₂O₇ has states deep in its gap, as a face that isn't fully reconstructed does. Its bare levels, the dipole and the work may therefore be far from a real surface's, and so may the line-up where the crystals hardly bond.", "The joined cell has rearranged, moving an atom of Ca in CaZnF₄ by 2.8 Å, and another search could end elsewhere.", "The crystals have begun to react or mix, and the values include that. These atoms have lost at least half of their shortest bonds to their own crystal, and are bonded to the other: 1 Ca of CaZnF₄ (from F to O)."]}, "run_times": ["structure search with the learned potential PET-MAD and D3 (258 atoms): 931 s on 16 vCPUs (AMD EPYC).", "r²SCAN+rVV10 potentials and edges of a bulk crystal in our DFT code, 2 runs (12 to 44 atoms): 9 to 11 s each on 16 vCPUs (AMD EPYC).", "HSE06 band edges of a bulk crystal in our DFT code (12 atoms): 11 s on 16 vCPUs (AMD EPYC).", "HSE06 band edges of a bulk crystal in our DFT code (44 atoms): 19 s on 60 vCPUs (AMD EPYC).", "r²SCAN+rVV10 relaxation of a slab in our DFT code, 4 runs (126 to 258 atoms): 76 to 3,734 s each on 16 vCPUs (AMD EPYC).", "r²SCAN+rVV10 single point of a slab in our DFT code, 3 runs (126 to 258 atoms): 67 to 366 s each on 16 vCPUs (AMD EPYC)."]}